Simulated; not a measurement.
{"film": "amorphous In–Ga–Zn oxide (In:Ga:Zn = 4:2:3)", "defect": "an oxygen vacancy", "series": "Oxygen vacancies in amorphous In–Ga–Zn oxide (In:Ga:Zn = 4:2:3), from site to site", "method": "Plane-wave PAW DFT in our DFT code, at the one k-point (¼, ¼, ¼) and at the film's own fixed lattice. r²SCAN found the structures, with the middle of a smooth cutoff at 330 eV in the searches and then at 540 eV. HSE06, DD-PBE0 and HISS are single points at those structures, at 510 eV. DD-PBE0 has 1/ε∞ = 0.267 of exact exchange, by the film's calculated ε∞, and HISS is a double range-separated hybrid. An even number of electrons was relaxed without spin, and then tested for a lower magnetic state in r²SCAN, but in the hybrids only at saddles with a narrow gap. \"HSE06, relaxed\" is no single point, but has each structure converged again in HSE06. At each charge DFT relaxed starting structures about the site, and for a full shell that stayed there a learned potential proposed more. The lowest form at the site was taken, which needn't be the lowest in the cell. Where hops were searched, it then settled, step by step, into any lower minimum that it reaches with its electrons kept, either over less than 0.2 eV or, if that minimum is no hop away, by a way no higher than its lowest hop. Values are for the settled form unless they say otherwise. A vacancy lies at that O site of the perfect film which is left over when all O are matched to those by the least movement, so it can move while trapped electrons stay on some of the same metals. An ionised one often settles at another site, and its main level then includes that move. Annealing, which wasn't done, would let an ionised one find lower sites and the glass close up further about it, and so raise its levels. A hop moves an O or H by over 1.5 Å to another site, or changes what an H is bonded to. It keeps any trapped electrons at every minimum and saddle on its way, and in r²SCAN has a barrier back of at least 0.15 eV. Its barrier is r²SCAN's highest saddle over the start, with no zero-point energy or correction for images. Where it has several, those within 0.1 eV of that one were tested too, and some lower ones, as where its prefactor is large. Its rate adds the waiting time over any of them that lengthens the wait by a quarter or more in some method. An untested one may still be the slowest. A rate is along that one way, and counts no time in any minimum but the start. A hop's end may fall further. A single hop may be undone, so these aren't the activation energies of diffusion. Climbing-image nudged elastic bands (NEBs) ran towards the likeliest neighbouring minima. A saddle was sought at each hump, and any that converged was relaxed down both sides, until saddles, or NEBs with no hump, joined the two ends, or a few rounds had run. The lowest hops found are given, with each sort of end in turn. Rates are from harmonic transition-state theory with quantum modes and no thermal expansion, times Skodje and Truhlar's tunnelling factor for a parabolic barrier. A prefactor is one saddle's rate divided by exp(−barrier/kT), so it includes the zero-point energy, which the barrier leaves out. Every method's rate has r²SCAN's prefactor, in which any other mode within 15 cm⁻¹ of zero counts as 15. The modes are the whole cell's, at the lower cutoff. Structures and charges are r²SCAN's. In, Ga and Zn count as bonded to O within 2.65, 2.35 and 2.5 Å, and to H within 2.45, 2.2 and 2.25. A bond to O is broken or made if it passes that by 0.15 Å on both sides. Coordinates are in Å from the O, the vacant site, the H or the middle of two H.", "film's_making": "The film is modelled by 6 cubic, periodic and stoichiometric cells of 168 atoms, with no surface and no hydrogen of their own. A learned potential cooled each from a melt, at 10 K/ps from 1,900 to 700 K, at no pressure. 2 more of this film's cells were dropped for beginning to crystallise. r²SCAN relaxed the cells to zero pressure, though a cube keeps a shear stress of about 1 GPa, and aged them: it put a vacancy (neutral, and +2) or a proton at each O, or a hydride beside each metal atom, relaxed, undid that and relaxed again, and kept any form that was over 0.04 eV lower with no O–O or metal–metal bond. A wider search can still find lower ones. A sputtered or ALD film isn't made so, and its structure may differ.", "known_errors": "At 34 sites r²SCAN's search was repeated with twice the effort and another seed. Of their 50 lowest barriers, 37 stayed within 0.05 eV. The rest moved by a median of 24%, and three several-fold, mostly as the defect began in another form. At the full cutoff and with opposite finite differences, 12 hops' r²SCAN prefactors moved by 0.08 of a decade (root mean square; 20%), but the harmonic approximation itself wasn't tested. Converged again in cells eight times as large, in r²SCAN at the lower cutoff, 61 barriers moved by 0.10 eV (root mean square; 12% of their mean), and most where the defect rearranges the film widely. Nine more had saddles whose filled level lay over r²SCAN's conduction edge or within 0.3 eV of it, and at least four of those ionised. Even with their electrons kept at the defect, the nine fell by 25% on average (17% in HSE06 at those structures), and two by over 75%. At the same structures, 31 r²SCAN barriers differed in VASP by 0.05 eV (root mean square; 6%). Against the RPA at the same structures, 36 barriers of defects with H were on average 12% lower in r²SCAN, and 7 to 8% in HSE06 and DD-PBE0, while HISS's scattered by 12%. For 24 of bare vacancies, the root mean square difference was 5% in HSE06 and DD-PBE0, 10% in r²SCAN and 14% in HISS. ", "lab_check": "We found no measured barrier or rate that is known to be this defect's, so these values are unchecked. Models of films' anneals and transistors' drift that were built on like calculations have missed their tests against measurements.", "cell": {"atoms": "In32 Ga16 Zn24 O96", "side_Å": 12.93, "film's_density_g/cm³": 6.04}, "site": "cell 2, site 78 (In4), an O that was chosen at random, apart from its cell's others", "charges": [{"charge": "+2", "start": {"vacant_O_site_in_the_perfect_film,_which_isn't_the_chosen_one": {"its_metals_(and_how_many_O_each_has)": "Zn at 1.97 Å (5 O), In at 2.10 Å (6 O), Ga at 2.14 Å (5 O), In at 2.23 Å (6 O)", "Bader_charge_e": -1.32, "electron's_potential_energy_over_the_mean_at_O_eV": 0.23}}, "search": "21 relaxations at neighbouring places, 31 NEBs and 33 saddles", "hops": [{"hop": "the vacancy moves", "saddles_on_the_way": 2, "film's_change": {"furthest_move": "O by 2.11 Å", "move_over_0.5_Å": "4 O, 1 Ga, 1 Zn and 1 In", "bonds_broken": "1 In–O and 1 Zn–O", "bonds_made": "2 In–O, 2 Ga–O and 1 Zn–O"}, "saddle": {"its_unstable_mode_moves_most": "O", "moving_O's_metals": "Ga at 1.85 Å (4 O), Zn at 1.88 Å (4 O), In at 2.30 Å (6 O), In at 2.64 Å (6 O)", "atoms_within_3.5_Å_of_the_moving_O_xyz": "O 0.00 0.00 0.00; Ga 1.77 0.49 0.23; Zn -1.62 0.95 -0.10; In -0.32 -1.24 1.91; O -1.14 -2.19 0.22; In -0.47 -1.72 -1.94; O 1.91 -0.88 1.60; O 1.63 2.34 -0.04; O -1.15 2.81 -0.64; O 3.06 -0.42 -0.73; Ga 0.13 3.12 0.73; O -3.11 -0.16 -0.74; O 1.52 1.02 -2.75", "imaginary_wavenumber_cm⁻¹": 110}, "end": {"metals_about_the_emptied_site": "InGaZn"}, "end_over_the_start_eV": {"r²SCAN": -0.12, "HSE06": -0.02, "DD-PBE0": 0.0, "HISS": 0.17, "HSE06, relaxed": 0.0}, "barrier_eV": {"r²SCAN": 0.43, "HSE06": 0.53, "DD-PBE0": 0.55, "HISS": 0.67, "HSE06, relaxed": 0.54}, "barrier's_range_across_methods": {"eV": 0.24, "percent_of_their_mean": 44}, "zero-point_change_eV": -0.05, "rates": {"100 °C": {"prefactor_THz": 11.0, "log10_of_the_rate_per_second": {"r²SCAN": 7.2, "HSE06": 5.8, "DD-PBE0": 5.6, "HISS": 4.0, "HSE06, relaxed": 5.7}, "range_in_decades": 3.2}, "250 °C": {"prefactor_THz": 9.2, "log10_of_the_rate_per_second": {"r²SCAN": 8.8, "HSE06": 7.8, "DD-PBE0": 7.7, "HISS": 6.5, "HSE06, relaxed": 7.7}, "range_in_decades": 2.3}, "400 °C": {"prefactor_THz": 8.6, "log10_of_the_rate_per_second": {"r²SCAN": 9.7, "HSE06": 8.9, "DD-PBE0": 8.8, "HISS": 7.9, "HSE06, relaxed": 8.9}, "range_in_decades": 1.8}}}, {"hop": "the vacancy moves", "saddles_on_the_way": 2, "film's_change": {"furthest_move": "O by 1.59 Å", "move_over_0.5_Å": "3 O and 1 Zn", "bonds_broken": "1 In–O and 1 Zn–O", "bonds_made": "1 In–O, 1 Ga–O and 2 Zn–O"}, "saddle": {"its_unstable_mode_moves_most": "O", "moving_O's_metals": "Ga at 1.84 Å (4 O), In at 2.10 Å (5 O)", "atoms_within_3.5_Å_of_the_moving_O_xyz": "O 0.00 0.00 0.00; Ga 0.20 1.17 -1.41; In -1.83 0.24 1.01; Zn -1.52 -0.97 -2.19; O 1.71 0.47 -2.26; O -2.80 -0.22 -0.81; In -0.34 -2.91 0.09; O -0.97 -0.61 2.72; O -0.47 2.81 -0.83; In 2.28 1.35 1.58; O -1.16 0.98 -2.70; Ga 1.68 -1.41 -2.20; O 1.70 -2.62 -0.72; O 3.11 -0.54 1.34; O 0.05 -1.73 -2.99; O 0.63 -2.83 1.93", "imaginary_wavenumber_cm⁻¹": 112}, "end": {"metals_about_the_emptied_site": "In2Ga2"}, "end_over_the_start_eV": {"r²SCAN": 0.22, "HSE06": 0.21, "DD-PBE0": 0.22, "HISS": 0.3, "HSE06, relaxed": 0.21}, "barrier_eV": {"r²SCAN": 0.45, "HSE06": 0.51, "DD-PBE0": 0.53, "HISS": 0.65, "HSE06, relaxed": 0.52}, "barrier's_range_across_methods": {"eV": 0.2, "percent_of_their_mean": 37}, "zero-point_change_eV": -0.04, "rates": {"100 °C": {"prefactor_THz": 22.0, "log10_of_the_rate_per_second": {"r²SCAN": 7.2, "HSE06": 6.4, "DD-PBE0": 6.2, "HISS": 4.5, "HSE06, relaxed": 6.4}, "range_in_decades": 2.7}, "250 °C": {"prefactor_THz": 19.0, "log10_of_the_rate_per_second": {"r²SCAN": 8.9, "HSE06": 8.3, "DD-PBE0": 8.2, "HISS": 7.0, "HSE06, relaxed": 8.3}, "range_in_decades": 1.9}, "400 °C": {"prefactor_THz": 18.0, "log10_of_the_rate_per_second": {"r²SCAN": 9.9, "HSE06": 9.4, "DD-PBE0": 9.3, "HISS": 8.4, "HSE06, relaxed": 9.4}, "range_in_decades": 1.5}}}, {"hop": "the vacancy moves", "saddles_on_the_way": 1, "film's_change": {"furthest_move": "O by 1.51 Å", "move_over_0.5_Å": "1 O and 1 In", "bonds_broken": "1 In–O", "bonds_made": "2 In–O and 1 Zn–O"}, "saddle": {"its_unstable_mode_moves_most": "O", "moving_O's_metals": "Ga at 1.83 Å (4 O), In at 2.04 Å (5 O)", "atoms_within_3.5_Å_of_the_moving_O_xyz": "O 0.00 0.00 0.00; Ga 0.79 0.32 -1.62; In -1.25 -1.45 0.69; Zn -2.10 0.63 -1.59; O -0.66 -0.01 -2.76; O 0.98 2.22 -1.65; O -0.51 2.66 1.15; O -0.30 -1.45 2.58; O -1.71 -2.21 -1.22; Ga -0.44 2.98 -0.70; In 1.66 -1.09 2.37; O 2.33 -0.60 -2.07; O 2.27 0.88 2.05", "imaginary_wavenumber_cm⁻¹": 133}, "end": {"metals_about_the_emptied_site": "In2GaZn"}, "end_over_the_start_eV": {"r²SCAN": 0.36, "HSE06": 0.33, "DD-PBE0": 0.33, "HISS": 0.34, "HSE06, relaxed": 0.34}, "barrier_eV": {"r²SCAN": 0.55, "HSE06": 0.54, "DD-PBE0": 0.53, "HISS": 0.55, "HSE06, relaxed": 0.55}, "barrier's_range_across_methods": {"eV": 0.02, "percent_of_their_mean": 4}, "zero-point_change_eV": -0.01, "rates": {"100 °C": {"prefactor_THz": 1.6, "log10_of_the_rate_per_second": {"r²SCAN": 4.7, "HSE06": 5.0, "DD-PBE0": 5.0, "HISS": 4.8, "HSE06, relaxed": 4.7}, "range_in_decades": 0.3}, "250 °C": {"prefactor_THz": 1.6, "log10_of_the_rate_per_second": {"r²SCAN": 6.9, "HSE06": 7.1, "DD-PBE0": 7.1, "HISS": 6.9, "HSE06, relaxed": 6.9}, "range_in_decades": 0.2}, "400 °C": {"prefactor_THz": 1.6, "log10_of_the_rate_per_second": {"r²SCAN": 8.1, "HSE06": 8.2, "DD-PBE0": 8.2, "HISS": 8.1, "HSE06, relaxed": 8.1}, "range_in_decades": 0.1}}}]}, {"charge": "0", "start": {"vacant_O_site_in_the_perfect_film": {"its_metals_(and_how_many_O_each_has)": "In at 2.17 Å (6 O), In at 2.20 Å (6 O), In at 2.22 Å (6 O), In at 2.24 Å (6 O)", "Bader_charge_e": -1.3, "electron's_potential_energy_over_the_mean_at_O_eV": -0.1}, "trapped_electrons": {"of_the_highest_filled_level": "In with 4 O has 16% (and gains 0.58 e), In with 4 O has 15% (and gains 0.55 e)", "closest_of_those_metals": "In–In at 2.81 Å, against 3.19 in the perfect film"}}, "search": "13 relaxations at neighbouring places, 12 NEBs and 14 saddles", "ionising": "It can give electrons to the conduction band. In r²SCAN the lowest such way found has its top 0.41 eV over the start. That is only an upper bound, and has no rate, since the band lies well over its true edge at this k-point.", "hops": "None with a converged saddle and its electrons trapped all the way was found within about 3.5 eV, which doesn't show that there is none."}], "note_on_the_runs": "A run of rough relaxations has up to four, with the time of all and the steps of the longest.", "run_times": ["rough r²SCAN relaxations of a search, in our DFT code, 11 runs (167 atoms): 107 to 403 s each on 8 vCPUs (AMD EPYC).", "rough r²SCAN bands, with their saddles and descents, in our DFT code, 43 runs (167 atoms): 135 to 2,174 s each on 8 vCPUs (AMD EPYC, Intel Xeon).", "r²SCAN saddle search and single point, in our DFT code, 4 runs (167 atoms): 236 to 275 s each on 8 vCPUs (AMD EPYC).", "single points in HSE06, DD-PBE0, HISS, with the search for lower states, in our DFT code, 6 runs (167 atoms): 38 to 64 s each on one H200.", "HSE06 saddle search and single point, in our DFT code, 3 runs (167 atoms): 34 to 39 s each on one H200.", "r²SCAN relaxation and single point, in our DFT code, 3 runs (167 atoms): 251 to 292 s each on 8 vCPUs (AMD EPYC).", "HSE06 relaxation and single point, in our DFT code, 3 runs (167 atoms): 21 to 29 s each on one H200.", "the whole cell's rough r²SCAN force constants, by finite differences, in our DFT code, 4 runs (167 atoms): 169 to 195 s each on one H200."]}